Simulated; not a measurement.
{"material": "amorphous Si₈₂Y₁₈ oxynitride with 40% N", "family": "silicate, aluminate and oxynitride glasses", "design": {"Al": 0, "Mg": 0, "Sr": 0, "La": 0, "Y": 18, "Sc": 0, "Ta": 0, "Ti": 0, "nitrogen": 40}, "nominal_atomic_percent": {"Si": 31.64, "Y": 6.95, "O": 36.85, "N": 24.57}, "method": "One small cell of this glass, which a learned potential quenched from the melt. r²SCAN in the DFT code relaxed the atoms without spin, in a cell whose volume the potential had set, and HSE06 was run on the result. A gap lies between a cell's highest filled and lowest empty levels at Γ, so tail and defect states count. The formation energy is from the elements' crystals and O₂ and N₂ molecules, with no correction. The quench is many orders of magnitude faster than any real melt's, and the glass has no hydrogen or pores, so a deposited film may be denser or lighter. This composition may crystallise, unmix or lose nitrogen when it is really melted.", "check_against_measurements": "None of these values has been checked against measurements.", "atoms_in_the_cell": {"N": 19, "O": 29, "Si": 25, "Y": 5}, "shows_crystalline_order": false, "formation_energy_ev_per_atom": -2.223, "r2scan_gap_ev": 3.576, "hse06_gap_ev": 4.47, "relaxation": {"converged": true, "steps": 7, "energy_change_ev": -0.118, "largest_force_left_ev_per_angstrom": 0.031}, "structure_from_the_learned_potential": {"cubic_cell_side_angstrom": 9.993, "positions_angstrom": {"N": [[7.668, 2.664, 2.01], [6.03, 3.83, 7.461], [5.857, 4.029, 0.348], [0.154, 0.366, 8.92], [8.75, 2.468, 6.897], [2.881, 9.927, 6.184], [3.794, 0.626, 8.704], [3.515, 3.528, 9.037], [9.384, 0.333, 1.669], [2.048, 8.292, 8.495], [6.916, 7.405, 6.733], [6.068, 0.01, 5.669], [4.88, 6.439, 1.319], [9.424, 7.58, 7.64], [8.995, 6.311, 5.145], [1.758, 2.186, 0.313], [1.617, 2.265, 7.448], [1.294, 7.824, 5.349], [0.067, 7.96, 0.267]], "O": [[8.52, 1.315, 4.33], [1.11, 5.539, 6.74], [7.043, 6.971, 9.33], [1.944, 9.72, 1.277], [4.561, 8.358, 7.426], [4.068, 9.959, 3.003], [0.304, 3.189, 4.682], [5.991, 1.227, 0.408], [2.642, 7.82, 2.954], [8.291, 5.136, 7.867], [5.057, 8.623, 0.13], [3.587, 3.944, 1.793], [8.232, 8.753, 4.725], [1.681, 5.11, 0.492], [6.466, 9.771, 8.293], [4.732, 5.947, 8.741], [1.203, 5.711, 3.688], [6.396, 6.862, 4.202], [4.008, 3.237, 5.177], [7.513, 8.27, 1.595], [9.715, 7.579, 2.777], [3.497, 6.034, 4.88], [6.868, 0.319, 3.089], [1.596, 0.156, 3.918], [0.175, 0.261, 6.235], [8.641, 5.134, 2.715], [5.923, 4.485, 2.993], [7.897, 2.8, 9.269], [7.593, 3.628, 4.635]], "Si": [[7.616, 7.299, 5.175], [0.37, 8.58, 8.731], [8.891, 2.742, 5.224], [9.614, 6.16, 3.547], [7.37, 0.093, 4.671], [6.832, 2.65, 0.478], [5.046, 4.28, 8.784], [9.093, 8.462, 1.519], [3.188, 9.248, 7.701], [7.699, 3.583, 7.832], [8.216, 1.16, 2.546], [7.512, 4.026, 3.027], [2.524, 3.755, 0.51], [5.307, 0.137, 9.389], [6.032, 8.887, 6.982], [4.991, 4.778, 1.629], [2.708, 2.035, 8.732], [2.253, 6.85, 4.296], [0.754, 0.77, 0.554], [1.432, 9.532, 5.475], [0.25, 6.809, 6.316], [2.536, 9.486, 2.768], [7.941, 6.74, 7.99], [0.167, 1.392, 7.469], [5.48, 6.979, 9.805]], "Y": [[1.976, 3.891, 5.82], [5.363, 4.945, 5.344], [4.209, 1.127, 4.939], [2.157, 7.155, 0.5], [5.665, 8.256, 2.555]]}}, "structure_relaxed_by_dft": {"cubic_cell_side_angstrom": 9.993, "positions_angstrom": {"N": [[7.68, 2.657, 2.01], [6.042, 3.84, 7.47], [5.876, 4.029, 0.347], [0.155, 0.381, 8.924], [8.768, 2.495, 6.905], [2.875, 9.949, 6.164], [3.797, 0.624, 8.684], [3.535, 3.515, 9.066], [9.382, 0.313, 1.667], [2.017, 8.316, 8.462], [6.903, 7.378, 6.718], [6.041, 9.967, 5.648], [4.936, 6.426, 1.351], [9.408, 7.612, 7.62], [9.004, 6.303, 5.15], [1.768, 2.182, 0.319], [1.626, 2.274, 7.466], [1.278, 7.85, 5.344], [0.025, 7.949, 0.241]], "O": [[8.503, 1.312, 4.33], [1.14, 5.574, 6.757], [7.046, 6.984, 9.321], [1.927, 9.707, 1.271], [4.529, 8.342, 7.389], [4.045, 9.96, 2.991], [0.296, 3.161, 4.647], [6.005, 1.225, 0.375], [2.629, 7.823, 2.945], [8.309, 5.143, 7.87], [5.039, 8.608, 0.115], [3.608, 3.948, 1.814], [8.245, 8.756, 4.737], [1.686, 5.092, 0.514], [6.464, 9.751, 8.272], [4.72, 5.935, 8.779], [1.21, 5.708, 3.719], [6.419, 6.862, 4.183], [3.998, 3.265, 5.223], [7.508, 8.281, 1.607], [9.716, 7.571, 2.767], [3.515, 6.085, 4.876], [6.874, 0.296, 3.085], [1.576, 0.158, 3.904], [0.169, 0.289, 6.237], [8.652, 5.13, 2.722], [5.941, 4.462, 3.008], [7.926, 2.804, 9.276], [7.607, 3.632, 4.65]], "Si": [[7.629, 7.293, 5.168], [0.344, 8.602, 8.715], [8.9, 2.734, 5.237], [9.625, 6.16, 3.553], [7.356, 0.075, 4.667], [6.844, 2.649, 0.466], [5.051, 4.276, 8.788], [9.086, 8.454, 1.514], [3.177, 9.252, 7.683], [7.711, 3.593, 7.844], [8.221, 1.144, 2.541], [7.532, 4.021, 3.041], [2.537, 3.75, 0.532], [5.306, 0.131, 9.367], [6.008, 8.856, 6.973], [5.018, 4.759, 1.639], [2.72, 2.035, 8.743], [2.245, 6.873, 4.299], [0.76, 0.776, 0.552], [1.418, 9.554, 5.46], [0.262, 6.822, 6.329], [2.518, 9.486, 2.762], [7.942, 6.74, 7.984], [0.181, 1.408, 7.49], [5.493, 6.969, 9.82]], "Y": [[1.935, 3.892, 5.847], [5.333, 4.947, 5.365], [4.204, 1.141, 4.932], [2.109, 7.149, 0.463], [5.66, 8.232, 2.567]]}}, "run_times": ["a learned potential's quench at 7 K/ps in LAMMPS, 4 melts to a run, 4 runs (399 to 402 atoms): 3,814 to 5,726 s each on 4 vCPUs (AMD EPYC).", "a learned potential's quench of 6 small cells in LAMMPS (78 atoms): 306 s on 4 vCPUs (AMD EPYC).", "r²SCAN relaxation, 6 runs (78 to 80 atoms): 20 to 54 s each on 16 vCPUs (AMD EPYC, Intel Xeon).", "r²SCAN single point, 6 runs (78 to 80 atoms): 5 to 15 s each on 16 vCPUs (AMD EPYC, Intel Xeon).", "HSE06 single point, 6 runs (78 to 80 atoms): 11 to 40 s each on 16 vCPUs (AMD EPYC, Intel Xeon)."]}